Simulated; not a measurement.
{"formula": "CaNb4O11", "space_group": "P6_322", "property": "pair of antisites", "of": {"defect": "Ca and Nb on each other's sites", "charge": 0}, "method": {"name": "r²SCAN supercell, relaxed in a fixed cell", "program": "dft", "known_error": "It wasn't checked against measurement; in our tests larger cells changed it by up to 0.52 eV, and may change it by more where the two atoms aren't neighbours or leave their sites."}, "notes": ["Two nearby atoms of unlike elements, from among Ca and Nb, were exchanged in a supercell of 96 atoms that repeats every 10.8 Å, and all atoms were relaxed in the fixed cell.", "Only the neutral defect was calculated, though in a crystal with a gap a charged one may cost less.", "An element's sites are numbered in the order in which the structure lists them.", "The remaining notes are on the crystal's structure and ground state.", "In a wide-gap oxide of Ti, V, Nb, Ta, Mo or W, the gap in r²SCAN is typically 0 to 15% below the measured edge of absorption, by our tests."], "values": {"energy_to_exchange_two_nearby_atoms_eV": 2.71}, "structure": {"cell": {"a": 6.235, "c": 12.281}, "sites": [["Ca", "2c", "1/3", "2/3", 0.25], ["Nb", "2d", "1/3", "2/3", 0.75], ["Nb", "6g", 0.6426, 0, 0], ["O", "4f", "1/3", "2/3", 0.0345], ["O", "6g", 0.2436, 0, 0], ["O", "12i", 0.0546, 0.4368, 0.6553]], "relaxed_in": "r²SCAN", "starting_structure": "a guess, made by putting other elements into another crystal's structure, and relaxing or resizing it with learned potentials"}, "ground_state": {"method": "r²SCAN", "program": "dft", "energy_above_hull_meV_per_atom": 2, "magnetic_order": "none"}, "notes_on_the_results": {"notes": ["The cheapest pair is Ca–Nb1 (3.60 Å), whose exchange takes 2.71 eV.", "The mean distance to the atoms that were nearest to each site goes from 2.51 to 2.33 Å with Nb on Ca's site (8 O, which end at 1.85 to 3.56 Å) and from 1.98 to 2.33 Å with Ca on Nb1's site (6 O, which end at 2.26 to 2.47 Å). Those atoms are each site's nearest before the swap, and needn't be so afterwards. The distances that shorten by 0.4 Å or more, to under 3.6 Å, are 1 Nb–O from 2.46 to 1.85 Å, 3 Nb–O from 2.46 to 2.01 Å, 1 Nb–O from 3.49 to 2.25 Å, 1 Ca–O from 3.49 to 2.94 Å, 1 Nb–O from 3.90 to 3.44 Å, 2 O–O from 3.76 to 2.79 Å and 7 more, which may include new bonds. In all, 3 O move by 0.7 to 0.8 Å.", "The crystal's gap in r²SCAN is 3.24 eV, and the swap leaves no level deep in it, and no free electrons or holes.", "One Nb lies 7.1 Å away, about as far as the supercell reaches, yet its bond to one O, which is 7.0 Å from the defect, goes from 1.98 to 2.12 Å. So the distortion may be that of the defect and its copies together, and a lone one's may differ. A learned potential (PET-OMat) gave DFT its first guesses. It also pushed the atoms around this pair to look for other minima, and the lowest that it reached in that way led DFT to the form that counts. Also relaxed: Ca–Nb1 (3.60 Å) from its first guess, 0.15 eV higher; Ca–Nb2 (3.67 Å), 0.86 eV higher."]}, "run_times": {"this_property": ["The learned potential PET-OMat, relaxations of a supercell with an antisite pair (96 atoms, 2 defect positions): 1.8 min on 16 vCPUs (AMD EPYC).", "r²SCAN relaxation in a fixed cell, 4 runs (96 atoms, 2×2×2 k-mesh): from 33 s (9 steps) to 2.0 min (7 steps) on 16 vCPUs, summing to 4.0 min.", "r²SCAN single point, 7 runs (96 atoms): from 31 s to 1.9 min (both of those: 2×2×2 k-mesh, spin-polarised) on 16 vCPUs, summing to 9.2 min.", "r²SCAN single point, 2 runs (32 atoms): 18 s (24 k-points) and 58 s (81 k-points) on 4 vCPUs (Intel Xeon).", "Together these used 4.1 vCPU-hours.", "Its runs, timed or not, include those on the perfect crystal."]}}